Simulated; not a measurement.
{"formula": "TeS", "space_group": "P1", "property": "band gap", "method": {"name": "HSE06, without phonons or spin–orbit coupling, but for the values that name the coupling", "program": "dft", "known_error": "In our tests on 150 semiconductors to which it gave 1 to 4 eV, HSE06 missed the measured gap by 0.3 eV on average, and was up to about 1 eV too narrow in ionic ones."}, "notes": ["HSE06's band edges were sought on its k-mesh, at points where the ground state's bands lie at or near their edges, and where its own levels pointed to a narrower gap. So a place that symmetry doesn't fix is usually taken from those bands, and is only rough.", "The change that spin–orbit coupling makes to the gap is from HSE06 made self-consistent with it.", "In our tests on 16 gaps under 4 eV, HSE06 with the coupling was 0.2 eV narrower than measured on average, and it can be 1 eV narrower in an ionic crystal.", "Coordinates of k are in the reciprocal axes of the conventional cell."], "values": {"band_gap_eV": 1.48, "gap_type": "indirect", "valence_top_at": "near k = (−0.4, 0.14, 0.09)", "conduction_bottom_at": "Γ", "least_direct_gap_eV": 1.81, "least_direct_gap_at": "near k = (0.35, −0.32, 0.01)", "band_gap_with_spin_orbit_eV": 1.32, "least_direct_gap_with_spin_orbit_eV": 1.7}, "structure": {"cell": {"a": 4.274, "b": 4.384, "c": 10.332, "alpha": 89.4, "beta": 89.12, "gamma": 62.41}, "sites": [["Te", "1a", 0, 0, 0], ["Te", "1a", 0.0013, 1.0016, 0.524], ["Te", "1a", 0.7335, 0.7283, 0.3352], ["S", "1a", 0.5356, 0.1928, 0.1678], ["S", "1a", 0.5262, 0.2045, 0.6948], ["S", "1a", 0.725, 0.8136, 0.8319]], "relaxed_in": "r²SCAN+rVV10", "starting_structure": "a guess, made by putting other elements into another crystal's structure, and relaxing or resizing it with learned potentials"}, "ground_state": {"method": "r²SCAN+rVV10", "program": "dft", "energy_above_hull_meV_per_atom": 38, "band_gap_eV": 1.01, "band_gap_with_spin_orbit_eV": 0.88, "magnetic_order": "none"}, "run_times": {"this_property": ["HSE06 single point with band energies, 2 runs (6 atoms): 14 s (24 k-points, bands at 4 k-points) and 35 s (96 k-points, bands at 7 k-points) on 16 vCPUs (AMD EPYC).", "HSE06+SOC single point with band energies (6 atoms, 24 k-points, bands at 4 k-points): 79 s on 16 vCPUs (AMD EPYC).", "Together these used 34 vCPU-minutes."]}}